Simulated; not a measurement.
{"formula": "GaCr3HfSe8", "space_group": "R3m", "property": "effective masses", "method": {"name": "r²SCAN without spin–orbit coupling or phonons, as the bare bands' conductivity masses, averaged over each edge's carriers at 300 K", "program": "The DFT code and BoltzTraP2 26.3.1", "known_error": "We have no test on magnets, whose masses depend strongly on the functional."}, "notes": ["A carrier's mass is the harmonic mean over directions.", "The distance to the next band is the least at one k-point, among the states within 0.1 eV of the edge.", "Spin–orbit coupling splits a degenerate valence top, and can make the holes' density-of-states mass lighter.", "The moments are held in their order, which a real crystal may have lost at 300 K. Another order, even of nearly the same energy, can halve or double a heavy mass.", "The remaining notes are on the crystal's structure and ground state.", "With spin–orbit coupling a gap in r²SCAN is usually too narrow, so it needn't be nearer the real one than the gap without.", "r²SCAN can choose the wrong magnetic order, or give one to a crystal that really has none."], "caution": "The crystal's structure or ground state is in some doubt; see the notes after the results.", "structure": {"cell": {"a": 7.465, "c": 18.258}, "sites": [["Ga", "3a", 0, 0, 0], ["Cr", "9b", 0.1586, 0.8414, 0.4594], ["Hf", "3a", 0, 0, 0.6058], ["Se", "3a", 0, 0, 0.3826], ["Se", "3a", 0, 0, 0.8662], ["Se", "9b", 0.1557, 0.8443, 0.7123], ["Se", "9b", 0.1647, 0.8353, 0.2012]], "relaxed_in": "r²SCAN", "starting_structure": "a guess, made by putting other elements into another crystal's structure, and relaxing or resizing it with learned potentials"}, "values": {"electron_mass_mₑ": 0.32, "electron_masses_by_direction_mₑ": {"in the ab plane": 0.25, "along c": 0.7}, "electron_density_of_states_mass_mₑ": 0.31, "effective_density_of_conduction_states_at_300_K_per_cm3": 4.4e+18, "distance_to_the_next_conduction_band_of_its_spin_eV": 0.67, "hole_mass_mₑ": 2.1, "hole_masses_by_direction_mₑ": {"in the ab plane": 2.0, "along c": 2.4}, "hole_density_of_states_mass_mₑ": 3.6, "effective_density_of_valence_states_at_300_K_per_cm3": 1.7e+20, "distance_to_the_next_valence_band_of_its_spin_eV": 0.0}, "ground_state": {"method": "r²SCAN", "program": "dft", "energy_above_hull_meV_per_atom": 8, "magnetic_order": "antiferromagnetic"}, "notes_on_the_results": {"notes": ["Two bands of one spin meet at the valence top, to within 5 meV.", "The magnetic cell is twice as large as the crystal's primitive cell. That folds the bands, so the next band can be the same one, brought from another wavevector.", "The remaining notes are on the crystal's structure and ground state.", "The ground state's band edges weren't searched for again with spin–orbit coupling, so its gap with that may be too wide.", "Without a U, the gap in r²SCAN of a compound with moments on an open d shell can be several times too narrow."]}, "run_times": {"this_property": ["r²SCAN single point with band energies, 6 runs (26 atoms, 64 k-points, spin-polarised): from 36 s (bands at 16 k-points) to 5.9 min (bands at 320 k-points) on 16 vCPUs (AMD EPYC), summing to 20 min.", "BoltzTraP2, band interpolation and Boltzmann transport (26 atoms, 12 bands, 369 irreducible k-points): 10 s on 4 vCPUs (AMD EPYC).", "Together these used 5.5 vCPU-hours."]}}